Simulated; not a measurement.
{"material": "P4/nmm SrHCl(001) on Pm-3m RbHgF₃(100)", "family": "junctions of semiconductors and insulators", "design": {"substrate": "RbHgF3", "film": "SrHCl", "fit": 1}, "method": "One abrupt interface between two stoichiometric slabs in vacuum, at 0 K, with the film strained to the substrate. Indices are on the axes of each space group's standard setting. Each crystal was relaxed beforehand in r²SCAN+rVV10 in VASP. The learned potential PET-MAD ranked its faces and endings, and with D3 chose the arrangement, and but for magnetic metals and some other magnets set the film's thinning and inner displacements and each slab's far face, which DFT holds as they are. r²SCAN+rVV10 in our DFT code (PAW, 480 eV, dipole correction) relaxed up to 6 Å on each side of the interface, and the same atoms of each slab alone, for up to three pairs of endings. The values are those of the pair with the highest work of separation less the cost of its two cuts, which is the potential's less what the bare slabs gain in DFT. Band edges are those of the unstrained bulk crystals in HSE06, plus any spin–orbit shift from r²SCAN in VASP, lined up by the atoms' potentials in each slab's middle, and followed to the interface along any field there.", "check_against_measurements": {"summary": "The valence offsets were compared with published measurements on 103 pairs, whatever face was measured, and the conduction offsets on 40, many of them derived from measured gaps. They were 0.91 and 0.93 eV off (root mean square). Half of the valence offsets were within 0.38 eV, but 19 missed by over 1 eV, and the worst by 3.9 eV. Sorted afterwards, those with a face that is said to be made neutral by a partly filled plane, or with a warning of a field, did no better than predicting no change, and those with a gap of over 6 eV were about 1.2 eV off. The work and the dipole are unchecked. About a fifth of the library was added after this comparison: most of its magnets, ordered alloys and semimetals, every crystal of over 24 atoms, and those with Pr, Nd or a noble gas.", "properties": {"valence offset": {"bar": "missed, with a mean error in a change of 0.92 eV, against a bar of 0.35 and 1.76 for predicting no change", "least_change_taken_as_resolved": "0.95 eV"}, "conduction offset": {"bar": "missed, with a mean error in a change of 0.70 eV, against a bar of 0.35 and 1.42 for predicting no change", "least_change_taken_as_resolved": "0.95 eV"}}}, "warnings": ["Nothing tests how far the two crystals would react in time, or whether this interface could be grown. Other faces, endings or oxygen contents can give very different values."], "caution": "Some of these results are doubtful; see the notes after them.", "substrate": {"formula": "RbHgF3", "space_group": "Pm-3m", "lattice_lengths_A": [4.53, 4.53, 4.53], "face": "(100)", "cells_in_the_ending": 1, "outer_planes_before_relaxing": "HgF₂, RbF at 2.3 Å", "on_the_relaxed_bare_face": "each element's outermost atom lies at a depth of 0.0 Å for F, 0.1 Å for Hg and 2.5 Å for Rb", "hse06_gap_eV": 2.22, "r2scan_rvv10_gap_without_spin_orbit_coupling_eV": 1.08, "spin_orbit_coupling_included": true, "bare_ionisation_energy_eV": 6.71, "bare_electron_affinity_eV": 4.49}, "film": {"formula": "SrHCl", "space_group": "P4/nmm", "lattice_lengths_A": [4.085, 4.085, 6.942], "face": "(001)", "cells_in_the_ending": 1, "outer_planes_before_relaxing": "Cl, Sr at 1.0 Å, H₂ at 2.4 Å", "on_the_relaxed_bare_face": "each element's outermost atom lies at a depth of 0.0 Å for Cl, 1.1 Å for Sr and 2.5 Å for H", "note": "The lattice lengths are the unstrained crystal's, and the bare levels the strained film's.", "hse06_gap_eV": 5.04, "r2scan_rvv10_gap_without_spin_orbit_coupling_eV": 4.34, "spin_orbit_coupling_included": true, "bare_ionisation_energy_eV": 6.94, "bare_electron_affinity_eV": 1.9}, "fit": "5 cells of SrHCl(001) on 4 of RbHgF₃(100), with [2-10] along [010], in 82.1 Å² and 190 atoms; the film is strained by −0.8% and −0.8% in the plane and +1.0% along its normal", "values": {"valence_offset_eV": 1.26, "conduction_offset_eV": 4.08, "work_of_separation_J_per_m2": 0.55, "shortest_distance_across_A": 2.46, "interface_dipole_eV": 1.49, "alignment": "staggered (type II), with the lower conduction edge in RbHgF₃ and the higher valence edge in SrHCl"}, "standard_errors": {}, "definitions": {"valence_offset_eV": "The film's valence edge less the substrate's.", "conduction_offset_eV": "The film's conduction edge less the substrate's.", "work_of_separation_J_per_m2": "The energy to part the interface into two relaxed slabs, with the film still strained.", "shortest_distance_across_A": "The shortest distance between an atom of the substrate and one of the film.", "interface_dipole_eV": "How far joining raises the film's levels against the substrate's, from where a common vacuum level puts them."}, "search": ["the learned potential PET-MAD, with D3's dispersion, relaxed 32 placings of 2 pairs of endings, and has a work of separation of 0.79 J/m² for this one", "RbHgF₃ ends, before relaxing and in one cell of its face, in HgF₂, RbF at 2.3 Å", "SrHCl ends, before relaxing and in one cell of its face, in Cl, Sr at 1.0 Å, H₂ at 2.4 Å"], "other_endings": ["in the same DFT with RbHgF₃ ending in RbF, HgF₂ at 2.3 Å, which ranks 0.26 J/m² behind: valence offset +0.67 eV, conduction offset +3.49 eV, dipole +1.44 eV and work of separation 0.33 J/m², with a bare ionisation energy of 6.17 eV for RbHgF₃ and Sr–F nearest across (its joined cell's furthest atom, of Rb, moved 1.06 Å; less sure, for a field in a slab)"], "bonding": "shortest distance across 2.46 Å (Sr–F, the film's atom first); contacts within 1.17 times their covalent radii and 0.7 Å of both atoms' shortest: Sr–F 6.1 per nm² at 2.46–2.68 Å, Cl–Hg 4.9 per nm² at 2.54–2.71 Å", "structure": {"cell_A": [[9.059, 0.0, 0.0], [0.0, 9.059, 0.0], [0.0, 0.0, 56.0]], "symbols": "Rb F Hg F F Rb F Hg F F Rb F Hg F F Rb F Hg F F Rb F Hg F F Rb F Hg F F Rb F Hg F F Rb F Hg F F Rb F Hg F F Rb F Hg F F Rb F Hg F F Rb F Hg F F Rb F Hg F F Rb F Hg F F Rb F Hg F F Rb F Hg F F Rb F Hg F F Rb F Hg F F Rb F Hg F F Rb F Hg F F Cl Sr H H Sr Cl Cl Sr H H Sr Cl Cl Sr H H Sr Cl Cl Sr H H Sr Cl Cl Sr H H Sr Cl Cl Sr H H Sr Cl Cl Sr H H Sr Cl Cl Sr H H Sr Cl Cl Sr H H Sr Cl Cl Sr H H Sr Cl Cl Sr H H Sr Cl Cl Sr H H Sr Cl Cl Sr H H Sr Cl Cl Sr H H Sr Cl Cl Sr H H Sr Cl", "substrate_atoms": 100, "positions_from_the_learned_potential_A": [[9.05, 9.05, 7.55], [2.25, 2.27, 7.13], [2.26, 2.26, 9.35], [9.05, 2.25, 9.47], [2.24, 9.06, 9.47], [9.05, 9.05, 11.72], [2.26, 2.27, 11.62], [2.26, 2.26, 13.88], [0.0, 2.26, 13.88], [2.26, 0.0, 13.88], [0.0, 0.0, 16.15], [2.26, 2.26, 16.15], [2.26, 2.26, 18.41], [0.0, 2.26, 18.41], [2.26, 0.0, 18.41], [0.0, 0.0, 20.68], [2.26, 2.26, 20.68], [2.26, 2.26, 22.94], [0.0, 2.26, 22.94], [2.26, 0.0, 22.94], [9.0, 0.2, 24.83], [1.85, 2.55, 25.21], [2.34, 1.84, 27.35], [8.22, 1.65, 28.41], [2.14, 9.04, 26.42], [9.05, 4.52, 7.55], [2.25, 6.8, 7.13], [2.26, 6.79, 9.35], [9.05, 6.78, 9.47], [2.24, 4.53, 9.47], [9.05, 4.52, 11.72], [2.26, 6.8, 11.62], [2.26, 6.79, 13.88], [0.0, 6.79, 13.88], [2.26, 4.53, 13.88], [0.0, 4.53, 16.15], [2.26, 6.79, 16.15], [2.26, 6.79, 18.41], [0.0, 6.79, 18.41], [2.26, 4.53, 18.41], [0.0, 4.53, 20.68], [2.26, 6.79, 20.68], [2.26, 6.79, 22.94], [0.0, 6.79, 22.94], [2.26, 4.53, 22.94], [0.01, 4.59, 24.91], [2.67, 6.4, 25.45], [2.64, 7.02, 27.56], [0.6, 6.89, 28.38], [2.5, 3.58, 28.45], [4.52, 9.05, 7.55], [6.78, 2.27, 7.13], [6.79, 2.26, 9.35], [4.52, 2.25, 9.47], [6.77, 9.06, 9.47], [4.52, 9.05, 11.72], [6.79, 2.27, 11.62], [6.79, 2.26, 13.88], [4.53, 2.26, 13.88], [6.79, 0.0, 13.88], [4.53, 0.0, 16.15], [6.79, 2.26, 16.15], [6.79, 2.26, 18.41], [4.53, 2.26, 18.41], [6.79, 0.0, 18.41], [4.53, 0.0, 20.68], [6.79, 2.26, 20.68], [6.79, 2.26, 22.94], [4.53, 2.26, 22.94], [6.79, 0.0, 22.94], [4.48, 8.97, 24.82], [7.21, 2.57, 25.24], [6.46, 2.0, 27.35], [4.58, 2.19, 26.45], [6.79, 8.83, 26.41], [4.52, 4.52, 7.55], [6.78, 6.8, 7.13], [6.79, 6.79, 9.35], [4.52, 6.78, 9.47], [6.77, 4.53, 9.47], [4.52, 4.52, 11.72], [6.79, 6.8, 11.62], [6.79, 6.79, 13.88], [4.53, 6.79, 13.88], [6.79, 4.53, 13.88], [4.53, 4.53, 16.15], [6.79, 6.79, 16.15], [6.79, 6.79, 18.41], [4.53, 6.79, 18.41], [6.79, 4.53, 18.41], [4.53, 4.53, 20.68], [6.79, 6.79, 20.68], [6.79, 6.79, 22.94], [4.53, 6.79, 22.94], [6.79, 4.53, 22.94], [4.59, 4.45, 24.86], [6.76, 6.27, 25.25], [6.52, 7.03, 27.41], [4.4, 8.37, 28.23], [6.15, 5.19, 28.34], [6.18, 5.14, 48.87], [8.89, 4.23, 47.73], [7.98, 6.05, 46.32], [7.07, 3.33, 46.32], [6.17, 5.14, 44.91], [8.89, 4.23, 43.84], [6.17, 5.14, 41.77], [8.89, 4.23, 40.72], [7.98, 6.05, 39.3], [7.08, 3.32, 39.3], [6.17, 5.14, 37.88], [8.89, 4.23, 36.83], [6.17, 5.14, 34.76], [8.88, 4.24, 33.58], [7.96, 6.06, 32.31], [7.05, 3.32, 32.31], [6.18, 5.12, 30.8], [8.87, 4.24, 30.04], [7.99, 1.52, 48.87], [1.64, 0.61, 47.73], [0.73, 2.42, 46.32], [8.88, 8.76, 46.32], [7.98, 1.51, 44.91], [1.64, 0.61, 43.84], [7.98, 1.51, 41.77], [1.64, 0.61, 40.72], [0.73, 2.42, 39.3], [8.89, 8.76, 39.3], [7.98, 1.51, 37.88], [1.64, 0.61, 36.83], [7.98, 1.51, 34.76], [1.65, 0.6, 33.62], [0.75, 2.4, 32.32], [8.9, 8.77, 32.29], [8.02, 1.55, 30.84], [1.69, 0.6, 29.88], [2.55, 3.33, 48.87], [5.27, 2.42, 47.73], [4.36, 4.23, 46.32], [3.45, 1.51, 46.32], [2.54, 3.33, 44.91], [5.27, 2.42, 43.84], [2.55, 3.33, 41.77], [5.26, 2.42, 40.72], [4.36, 4.23, 39.3], [3.45, 1.51, 39.3], [2.55, 3.32, 37.88], [5.27, 2.42, 36.83], [2.55, 3.33, 34.76], [5.26, 2.41, 33.62], [4.36, 4.24, 32.27], [3.46, 1.51, 32.28], [2.52, 3.34, 30.85], [5.25, 2.4, 29.88], [4.36, 8.77, 48.87], [7.08, 7.86, 47.73], [6.17, 0.61, 46.32], [5.26, 6.95, 46.32], [4.35, 8.76, 44.91], [7.08, 7.85, 43.84], [4.36, 8.76, 41.77], [7.08, 7.86, 40.72], [6.17, 0.61, 39.3], [5.27, 6.95, 39.3], [4.36, 8.76, 37.88], [7.08, 7.85, 36.83], [4.36, 8.76, 34.76], [7.07, 7.86, 33.6], [6.16, 0.61, 32.28], [5.25, 6.95, 32.26], [4.36, 8.75, 30.75], [7.09, 7.91, 29.97], [0.74, 6.95, 48.87], [3.46, 6.05, 47.73], [2.55, 7.86, 46.32], [1.64, 5.14, 46.32], [0.73, 6.95, 44.91], [3.45, 6.04, 43.84], [0.74, 6.95, 41.77], [3.45, 6.04, 40.72], [2.55, 7.86, 39.3], [1.64, 5.14, 39.3], [0.74, 6.95, 37.88], [3.45, 6.04, 36.83], [0.74, 6.95, 34.76], [3.46, 6.05, 33.62], [2.56, 7.86, 32.27], [1.66, 5.16, 32.31], [0.7, 6.94, 30.79], [3.43, 6.03, 29.9]], "relaxed_positions_A": [[9.05, 9.05, 7.55], [2.25, 2.27, 7.13], [2.26, 2.26, 9.35], [9.05, 2.25, 9.47], [2.24, 9.06, 9.47], [9.05, 9.05, 11.72], [2.26, 2.27, 11.62], [2.26, 2.26, 13.88], [0.0, 2.26, 13.88], [2.26, 0.0, 13.88], [0.0, 0.0, 16.15], [2.26, 2.26, 16.15], [2.26, 2.26, 18.41], [0.0, 2.26, 18.41], [2.26, 0.0, 18.41], [0.0, 0.0, 20.68], [2.26, 2.26, 20.68], [2.26, 2.26, 22.94], [0.0, 2.26, 22.94], [2.26, 0.0, 22.94], [9.0, 0.23, 24.9], [1.85, 2.53, 25.16], [2.38, 1.79, 27.34], [8.25, 1.56, 28.27], [2.16, 8.99, 26.33], [9.05, 4.52, 7.55], [2.25, 6.8, 7.13], [2.26, 6.79, 9.35], [9.05, 6.78, 9.47], [2.24, 4.53, 9.47], [9.05, 4.52, 11.72], [2.26, 6.8, 11.62], [2.26, 6.79, 13.88], [0.0, 6.79, 13.88], [2.26, 4.53, 13.88], [0.0, 4.53, 16.15], [2.26, 6.79, 16.15], [2.26, 6.79, 18.41], [0.0, 6.79, 18.41], [2.26, 4.53, 18.41], [0.0, 4.53, 20.68], [2.26, 6.79, 20.68], [2.26, 6.79, 22.94], [0.0, 6.79, 22.94], [2.26, 4.53, 22.94], [0.03, 4.63, 25.16], [2.58, 6.43, 25.34], [2.62, 7.05, 27.52], [0.52, 6.92, 28.18], [2.54, 3.62, 28.3], [4.52, 9.05, 7.55], [6.78, 2.27, 7.13], [6.79, 2.26, 9.35], [4.52, 2.25, 9.47], [6.77, 9.06, 9.47], [4.52, 9.05, 11.72], [6.79, 2.27, 11.62], [6.79, 2.26, 13.88], [4.53, 2.26, 13.88], [6.79, 0.0, 13.88], [4.53, 0.0, 16.15], [6.79, 2.26, 16.15], [6.79, 2.26, 18.41], [4.53, 2.26, 18.41], [6.79, 0.0, 18.41], [4.53, 0.0, 20.68], [6.79, 2.26, 20.68], [6.79, 2.26, 22.94], [4.53, 2.26, 22.94], [6.79, 0.0, 22.94], [4.49, 8.93, 24.85], [7.15, 2.6, 25.19], [6.42, 1.98, 27.33], [4.54, 2.15, 26.35], [6.78, 8.9, 26.31], [4.52, 4.52, 7.55], [6.78, 6.8, 7.13], [6.79, 6.79, 9.35], [4.52, 6.78, 9.47], [6.77, 4.53, 9.47], [4.52, 4.52, 11.72], [6.79, 6.8, 11.62], [6.79, 6.79, 13.88], [4.53, 6.79, 13.88], [6.79, 4.53, 13.88], [4.53, 4.53, 16.15], [6.79, 6.79, 16.15], [6.79, 6.79, 18.41], [4.53, 6.79, 18.41], [6.79, 4.53, 18.41], [4.53, 4.53, 20.68], [6.79, 6.79, 20.68], [6.79, 6.79, 22.94], [4.53, 6.79, 22.94], [6.79, 4.53, 22.94], [4.59, 4.47, 24.98], [6.73, 6.34, 25.2], [6.57, 7.09, 27.42], [4.44, 8.4, 28.06], [6.11, 5.16, 28.17], [6.17, 5.14, 48.72], [8.89, 4.24, 47.59], [7.98, 6.05, 46.17], [7.07, 3.33, 46.17], [6.16, 5.14, 44.76], [8.89, 4.23, 43.69], [6.17, 5.14, 41.63], [8.89, 4.23, 40.58], [7.98, 6.05, 39.16], [7.08, 3.33, 39.16], [6.17, 5.14, 37.73], [8.89, 4.23, 36.68], [6.17, 5.14, 34.62], [8.88, 4.24, 33.56], [7.96, 6.05, 32.17], [7.05, 3.32, 32.17], [6.2, 5.1, 30.7], [8.86, 4.24, 29.76], [7.98, 1.52, 48.72], [1.64, 0.61, 47.59], [0.73, 2.42, 46.17], [8.88, 8.76, 46.17], [7.97, 1.51, 44.76], [1.64, 0.61, 43.69], [7.98, 1.52, 41.63], [1.64, 0.61, 40.58], [0.73, 2.42, 39.16], [8.89, 8.76, 39.16], [7.98, 1.51, 37.73], [1.64, 0.61, 36.68], [7.98, 1.52, 34.62], [1.65, 0.6, 33.58], [0.75, 2.41, 32.19], [8.91, 8.76, 32.14], [8.04, 1.56, 30.74], [1.73, 0.58, 29.68], [2.55, 3.33, 48.72], [5.27, 2.42, 47.59], [4.36, 4.24, 46.17], [3.45, 1.51, 46.17], [2.54, 3.33, 44.76], [5.26, 2.42, 43.69], [2.55, 3.33, 41.63], [5.26, 2.42, 40.58], [4.35, 4.23, 39.16], [3.45, 1.51, 39.16], [2.55, 3.33, 37.73], [5.26, 2.42, 36.68], [2.55, 3.33, 34.62], [5.26, 2.42, 33.58], [4.35, 4.25, 32.12], [3.46, 1.52, 32.15], [2.5, 3.36, 30.75], [5.25, 2.38, 29.7], [4.36, 8.77, 48.72], [7.08, 7.86, 47.59], [6.17, 0.61, 46.17], [5.26, 6.95, 46.17], [4.35, 8.76, 44.76], [7.08, 7.86, 43.69], [4.36, 8.76, 41.63], [7.07, 7.86, 40.58], [6.17, 0.61, 39.16], [5.26, 6.95, 39.16], [4.36, 8.76, 37.73], [7.08, 7.86, 36.68], [4.36, 8.76, 34.62], [7.07, 7.86, 33.57], [6.17, 0.62, 32.15], [5.25, 6.93, 32.14], [4.37, 8.76, 30.72], [7.07, 7.91, 29.83], [0.74, 6.95, 48.72], [3.45, 6.05, 47.59], [2.54, 7.86, 46.17], [1.64, 5.14, 46.17], [0.73, 6.95, 44.76], [3.45, 6.04, 43.69], [0.73, 6.95, 41.63], [3.45, 6.05, 40.58], [2.54, 7.86, 39.16], [1.64, 5.14, 39.16], [0.73, 6.95, 37.73], [3.45, 6.04, 36.68], [0.73, 6.95, 34.62], [3.45, 6.05, 33.58], [2.54, 7.85, 32.14], [1.65, 5.16, 32.17], [0.69, 6.91, 30.69], [3.42, 6.07, 29.72]], "largest_force_eV_per_A": 0.052}, "notes_on_the_results": {"warnings": ["The joined cell has rearranged, moving an atom of F in RbHgF₃ by 1.7 Å, and another search could end elsewhere.", "The crystals have begun to react or mix, and the values include that. These atoms have lost at least half of their shortest bonds to their own crystal, and are bonded to the other: 4 F of RbHgF₃ (from Hg to Sr)."]}, "run_times": ["structure search with the learned potential PET-MAD and D3 (190 atoms): 421 s on 16 vCPUs (Intel Xeon).", "r²SCAN+rVV10 potentials and edges of a bulk crystal in our DFT code, 2 runs (5 to 6 atoms): 4 to 6 s each on 16 vCPUs (AMD EPYC).", "HSE06 band edges of a bulk crystal in our DFT code, 2 runs (5 to 6 atoms): 5 to 14 s each on 16 vCPUs (AMD EPYC, Intel Xeon).", "r²SCAN+rVV10 relaxation of a slab in our DFT code, 5 runs (90 to 190 atoms): 73 to 775 s each on 16 vCPUs (Intel Xeon).", "r²SCAN+rVV10 single point of a slab in our DFT code, 2 runs (190 atoms): 265 to 345 s each on 60 vCPUs (Intel Xeon).", "r²SCAN+rVV10 single point of a slab in our DFT code, 3 runs (90 to 100 atoms): 174 to 217 s each on 16 vCPUs (Intel Xeon)."]}